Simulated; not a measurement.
{"reaction": "Ru(tmm)(CO)2 + SiF(OH)(OSiH3)2 → RuH(OSiF(OSiH3)2)(tmm)(CO)2", "site": "SiF(OH)(OSiH3)2 stands for a silanol beside a fluoride. The surface is silica.", "fragment": "Ru(tmm)(CO)2 is a fragment of the precursor Ru(tmm)(CO)3, and the cost of making it is left out.", "what": "Oxidative addition. It breaks H–O, and makes Ru–H and Ru–O.", "abbreviations": {"tmm": "trimethylenemethane, C4H6"}, "about": "In area-selective deposition, unwanted growth often starts at a few sites or flaws of the surface that should stay bare. This is one first reaction at such a site, of a precursor, a fragment of one, an inhibitor, a co-reactant or a by-product. The second reactant is a small molecule that stands for one site of a surface, and its other groups only cap the bonds that would go on into the solid. It's free in the gas, so it lacks the solid's stiffness, crowding and neighbouring sites, and a cap that bends round and binds can set a value or a trend. Each molecule is taken as a monomer, though some dimerise, as many of Al's do. The entropies and rates are those of two free molecules, so they don't give a chance of sticking to a surface. The reaction was listed by rule, so the same pair may react faster in another way, and its molecules may never have been made. A complex may be held by a cap, and needn't be the lowest. Formulas show which atoms were joined at the start, and no multiple bonds.", "method": {"program": "PySCF 2.15.1, in Gaussian basis sets with density fitting. Elements beyond Kr have scalar-relativistic core potentials, and lighter ones no relativity.", "search": "The learned potential OrbMol-v2 searched each molecule's shapes, conformers and spins. It sought the path from random guesses with the bonds half made, and by drawing the free molecules together, and followed each saddle down on both sides. Isomers of one complex are taken to interconvert freely.", "structures": "The lowest few forms of each molecule and the lowest path's saddles were relaxed in ωB97X-D3(BJ), in def2-TZVP with def2-SVP on C and H. So were that path's intermediates, and the reactants' complex and the deepest one where the potential binds them by over 34 kJ/mol, in one whole spin. That functional also gave the harmonic vibrations (by finite differences), the dipoles, the Mayer bond orders and the Hirshfeld charges, whose free atoms are spherical, spin-restricted Hartree–Fock ones.", "energies": "Single points on those structures in def2-TZVPD, with no counterpoise correction. ωB97M-V is the main method, and each molecule has the spin that is lowest in it. Open shells are unrestricted, and so is a singlet saddle, pair's complex or molecule with a partly filled d shell, where ωB97X-D3(BJ) finds that lower. Those states were tested for stability only in that functional, from which the others start. The d⁰ molecules of Cr, Ru and Os were tested too, unless a doubt says otherwise, but are taken as open shells only where all four functionals prefer that by 8 kJ/mol or more, since exact exchange favours it. Other singlet molecules are restricted and untested. r²SCAN has no exact exchange, and usually puts barriers too low. Spin–orbit coupling is left out, but for the levels of free O, OH and halogen atoms, which are from separate first-order PBE0 runs in our DFT code.", "thermal_terms": "Ideal gases at 1 bar, of rigid rotors with unscaled harmonic vibrations, each in one conformer. The entropy of modes under about 100 cm⁻¹ is damped by Grimme's formula. All the methods share these terms.", "rates": "Transition-state theory from the free reactants over each saddle, with Eckart's tunnelling. That is in series with their meeting, as hard spheres 5 Å across, and with the products' parting, by detailed balance with such a meeting (or for a single product, with its falling apart at kT/h). They're forward rates, in the limit of high pressure, with any complex in a steady state. An error of 10 kJ/mol changes one eightfold at 300 °C. The shared entropies' error can be tenfold too, and isn't in the spread."}, "known_errors": ["Against measurements on small molecules, ωB97M-V missed three of our five marks. Its reaction enthalpies are off by 7 kJ/mol on average (8%) in 27 cases with no transition metal, which passed, and by 20 (24%) in 14 with one, which missed. Its 16 rates of abstraction are off threefold on average, which passed. Its 12 other rates are off twentyfold, and their changes between like cases by 106%, which missed. The worst are its only two of transition metals: Ti(NMe2)4 with NH3 is ten million times too slow, for no known reason, and Fe(CO)4 with H2, which changes spin, 20,000 times too fast. Its 20 activation energies are off by 7 kJ/mol (42%), which missed. In that order CCSD(T), which lacks that Ti case, is off by 6%, 16%, elevenfold, eightfold and 21%. Four more cases have no calculated rate. Nearly all the rates are of silanes and germanes, and none is of Mo, W, Ru, Rh or Ir, nor of an exchange between centres, a silylation, an addition to an oxo or a transfer of O.", "In 47 random cases with a rate, most of them small, a separate search from other random starts gave one over ten times higher in 1 (2%), by 300,000 times, and over ten times lower in 2.", "DFT refines only the potential's lowest saddle for a stage, unless that fails. ", "No site's model was checked against a measurement on a surface. So a small difference between two sites may be chance."], "molecules": {"Ru(tmm)(CO)2": {"spin": "singlet", "charges_e": ["Ru +0.34"], "dipole_D": 1.52, "symmetry_number": 1}, "SiF(OH)(OSiH3)2": {"spin": "singlet", "reacting_bonds": ["H–O 0.96 Å, order 0.93"], "dipole_D": 1.27, "symmetry_number": 1}, "RuH(OSiF(OSiH3)2)(tmm)(CO)2": {"search": "This form is from a further search, which tried other starts in this spin. It's 106 kJ/mol under the first search's in ωB97M-V, from which the path was sought.", "spin": "singlet", "other_spins_over_it_kJ_mol": {"triplet": {"ωB97M-V": 91.0, "PW6B95-D3(BJ)": 92.4, "PBE0-D3(BJ)": 82.3, "r²SCAN-D4": 71.9}}, "reacting_bonds": ["Ru–H 1.66 Å, order 0.55", "Ru–O 2.06 Å, order 0.51"], "charges_e": ["Ru +0.43"], "dipole_D": 5.26, "symmetry_number": 1}}, "the_parted_bond_in_the_product": "H–O 2.42 Å, order 0.02", "reaction_enthalpy_at_298_K_kJ_mol": {"ωB97M-V": 37.5, "PW6B95-D3(BJ)": 40.4, "PBE0-D3(BJ)": 35.5, "r²SCAN-D4": 19.7, "range": "20.7 kJ/mol, 62% of their mean size", "signs": "agree"}, "of_which_zero_point_kJ_mol": 0.9, "reaction_entropy_at_298_K_J_mol_K": -216.6, "ωB97M-V_reaction_free_energy_at_1_bar_kJ_mol": {"100 °C": 118.8, "200 °C": 141.0, "300 °C": 163.2, "400 °C": 185.2}, "paths": [{"whole_spin": "singlet", "tries": 324, "path": "The lowest found. A lower one may exist.", "stages": [{"saddle_between": "the reactants' complex and the product, by descents on the potential, whose saddle is like this one", "imaginary_mode_cm-1": "941i", "enthalpy_over_the_free_reactants_at_298_K_kJ_mol": {"ωB97M-V": 65.5, "PW6B95-D3(BJ)": 69.9, "PBE0-D3(BJ)": 63.9, "r²SCAN-D4": 48.6, "range": "21.3 kJ/mol, 34% of their mean size", "signs": "agree"}, "of_which_zero_point_kJ_mol": -5.3, "entropy_at_298_K_J_mol_K": -214.2, "parting": ["H–O 1.57 Å, order 0.16"], "forming": ["Ru–H 1.60 Å, order 0.57", "Ru–O 2.15 Å, order 0.41"], "other_bonds_between_the_two": ["C–H 1.83 Å, order 0.16"], "charge_on_the_first_reactants_atoms_e": 0.31, "structure_Å": "Ru 0.00 0.00 0.00; C 1.46 -0.32 -1.57; H 1.14 -1.00 -2.37; H 2.48 -0.48 -1.22; C 0.91 1.02 -1.54; C -0.49 1.06 -1.86; H -1.02 2.01 -1.72; H -0.85 0.43 -2.68; C 1.31 1.74 -0.37; H 0.79 2.67 -0.12; H 2.34 1.63 -0.02; C 0.94 -0.65 1.58; O 1.50 -1.00 2.50; C -0.74 -1.68 -0.43; O -1.12 -2.71 -0.76; O -1.38 1.01 1.31; H -1.53 -0.25 0.37; Si -2.30 2.25 0.91; F -1.43 3.47 0.34; O -3.07 2.80 2.22; Si -2.94 2.41 3.82; H -3.81 3.34 4.58; H -3.39 1.01 4.05; H -1.54 2.56 4.28; O -3.37 1.93 -0.27; Si -4.09 0.62 -0.94; H -3.72 -0.61 -0.20; H -3.65 0.49 -2.35; H -5.56 0.79 -0.90"}], "lowest_complexes_found": [{"what": "the reactants' complex", "enthalpy_over_the_free_reactants_at_298_K_kJ_mol": {"ωB97M-V": -127.6, "PW6B95-D3(BJ)": -118.4, "PBE0-D3(BJ)": -130.1, "r²SCAN-D4": -127.3, "range": "11.7 kJ/mol, 9% of their mean size", "signs": "agree"}, "entropy_at_298_K_J_mol_K": -215.8, "parting": ["H–O 0.96 Å, order 0.93"], "forming": ["Ru–H 4.77 Å, order 0.00", "Ru–O 5.07 Å, order 0.00"], "other_bonds_between_the_two": ["Ru–Si 2.42 Å, order 0.67", "Ru–H 1.64 Å, order 0.52", "C–Si 2.81 Å, order 0.15"], "charge_on_the_first_reactants_atoms_e": 0.17}]}], "rates": {"°C": [100, 200, 300, 400], "log10_rate_constant_cm3_per_molecule_and_s": {"ωB97M-V": [-26.6, -24.6, -23.3, -22.3], "PW6B95-D3(BJ)": [-27.2, -25.1, -23.7, -22.6], "PBE0-D3(BJ)": [-26.3, -24.4, -23.1, -22.2], "r²SCAN-D4": [-24.2, -22.7, -21.7, -21.0], "range": [3.0, 2.4, 2.0, 1.6]}, "ωB97M-V_log10_chance_per_collision": [-16.9, -15.0, -13.7, -12.8], "ωB97M-V_limited_at_300_°C_by": "a saddle", "ωB97M-V_tunnelling_factor_at_the_highest_saddle": [1.8, 1.4, 1.3, 1.2]}, "doubts": ["Some of these results are doubtful; see the notes after them."], "notes_on_the_results": {"doubts": ["The pair has a bound form at -128 kJ/mol in ωB97M-V, far under both the free reactants and the products. Unless only a cap holds that, the molecule may stay on the site instead, or react in another way.", "In the product the new H bridges the metal and a ligand's carbon (C–H 1.48 Å, order 0.35), so it's no plain hydride.", "In ωB97X-D3(BJ) RuH(OSiF(OSiH3)2)(tmm)(CO)2 has a singlet form at least 142 kJ/mol lower, in which a new C–H bond has formed and a ligand has left the Ru, so it may not last."]}, "run_times": ["search over shapes, conformers and spins, with the learned potential OrbMol-v2, 2 runs (14 to 15 atoms): 71 to 97 s each on 4 vCPUs (AMD EPYC).", "ωB97X-D3(BJ) relaxations and vibrations, and single points in four functionals, in PySCF, 2 runs (14 to 15 atoms): 922 to 1,134 s each on 8 vCPUs (AMD EPYC).", "search over shapes, conformers and spins, with the learned potential OrbMol-v2 (29 atoms): 316 s on 16 vCPUs (AMD EPYC).", "ωB97X-D3(BJ) relaxations and vibrations, and single points in four functionals, in PySCF, 4 runs (29 atoms): 5,964 to 17,583 s each on 32 vCPUs (AMD EPYC, Intel Xeon).", "search for a reaction's path, with the learned potential OrbMol-v2, 6 runs (29 atoms): 922 to 2,400 s each on 16 vCPUs (AMD EPYC, Intel Xeon).", "ωB97X-D3(BJ) saddle search and vibrations, and single points in four functionals, in PySCF, 2 runs (29 atoms): 5,155 to 51,204 s each on 32 vCPUs (AMD EPYC).", "ωB97X-D3(BJ) relaxation of a complex, its vibrations, and single points in four functionals, in PySCF (29 atoms): 6,622 s on 32 vCPUs (Intel Xeon).", "a repeat in ωB97X-V in PySCF, with no result as it passed its time limit: 60,004 s on 32 vCPUs (Intel Xeon).", "a repeat in ωB97X-V in PySCF, with no result as it passed its time limit: 60,004 s on 60 vCPUs (Intel Xeon).", "search for forms with the ligands in other places, with the learned potential OrbMol-v2 (29 atoms): 128 s on 4 vCPUs (AMD EPYC)."]}